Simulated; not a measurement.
{"material": "Cmcm SrSn(010) on F-43m SiC(110)", "family": "metals on semiconductors and insulators", "design": {"substrate": "SiC", "film": "SrSn", "fit": 1}, "method": "One abrupt interface between two stoichiometric slabs in vacuum, at 0 K, with the film strained to the substrate. Indices are on the axes of each space group's standard setting. Each crystal was relaxed beforehand in r²SCAN+rVV10 in VASP. The learned potential PET-MAD ranked its faces and endings, and with D3 chose the arrangement, and but for magnetic metals and some other magnets set the film's thinning and inner displacements and each slab's far face, which DFT holds as they are. r²SCAN+rVV10 in our DFT code (PAW, 480 eV, dipole correction) relaxed up to 6 Å on each side of the interface, and the same atoms of each slab alone, for up to three pairs of endings. The values are those of the pair with the highest work of separation less the cost of its two cuts, which is the potential's less what the bare slabs gain in DFT. Band edges are those of the unstrained bulk crystals in HSE06, plus any spin–orbit shift from r²SCAN in VASP, lined up by the atoms' potentials in each slab's middle, and followed to the interface along any field there.", "check_against_measurements": {"summary": "The barriers were compared with published measurements on 249 pairs, whatever face was measured and with a pair's two barriers related by its measured gap, and were 0.45 eV off for electrons and 0.53 for holes (root mean square), with the largest misses on wide gaps. Their differences between two substrates under one metal beat predicting none, though for electrons only narrowly without the gaps of over 5 eV, but those between two metals on one substrate didn't: they were 0.44 eV off against 0.38, though 70% of those measured at 0.2 eV or more had the right sign. The works were compared with those of 62 pairs, mostly from liquid drops on ceramics or glass and then raised by 28% (the median by which the solid metals' calculated surface energies exceed their liquids' measured surface tensions), and were 0.76 J/m² too high on average, most of all on nitrides, SiC and diamond, and their differences were worse than predicting none (1.04 against 0.54 J/m²). The dipole is unchecked. Where two metals' barriers were calculated to differ by 0.65 eV or more, the measured difference was typically a third of that, so a ranking of metals is the calculation's, and may not hold in real contacts. The 25 electron barriers that were calculated at 0.6 eV or less, with 1.5 eV or more for holes, were 0.5 eV too low on average. About a fifth of the library was added after this comparison: most of its magnets, ordered alloys and semimetals, every crystal of over 24 atoms, and those with Pr, Nd or a noble gas. Eleven electron barriers with those metals, seven of them Cr's, were then 0.77 eV off, or 0.43 without Cr on BN, which was 2.2 eV too low. Three more were stopped unfinished.", "properties": {"electron barrier": {"bar": "missed, with an error in a change of substrate of 0.63 eV, against a bar of 0.40 and 1.31 for predicting no change", "least_change_taken_as_resolved": "0.65 eV"}, "hole barrier": {"bar": "missed, with an error in a change of substrate of 0.80 eV, against a bar of 0.40 and 1.71 for predicting no change", "least_change_taken_as_resolved": "0.8 eV"}}, "failed": {"a barrier's change between two metals on one substrate": "an error of 0.44 eV, against a bar of 0.40 and 0.38 for predicting no change", "work of separation": "an error in a change of 1.04 J/m², against a bar of 0.45 and 0.54 for predicting no change"}}, "known_limit": "Against measurements of liquid metals on crystals with a gap, this method's works of separation did worse than predicting no change. They are those of ideal, clean faces, and can be many times the measured ones, above all on diamond, SiC and nitrides. Our DFT code often warns that a k-mesh, which is shifted off Γ, lacks the crystal's symmetry. For 107 bulk crystals with that warning, the HSE06 gaps were within 0.1 eV of VASP's. Its effect on the slabs is untested.", "warnings": ["Nothing tests how far the two crystals would react in time, or whether this interface could be grown. Other faces, endings or oxygen contents can give very different values."], "caution": "Some of these results are doubtful; see the notes after them.", "substrate": {"formula": "SiC", "space_group": "F-43m", "lattice_lengths_A": [4.35, 4.35, 4.35], "face": "(110)", "cells_in_the_ending": 1, "outer_planes_before_relaxing": "SiC, SiC at 1.5 Å", "on_the_relaxed_bare_face": "each element's outermost atom lies at a depth of 0.0 Å for C and 0.2 Å for Si", "hse06_gap_eV": 2.22, "r2scan_rvv10_gap_without_spin_orbit_coupling_eV": 1.68, "spin_orbit_coupling_included": false, "bare_ionisation_energy_eV": 6.72, "bare_electron_affinity_eV": 4.49}, "film": {"formula": "SrSn", "space_group": "Cmcm", "lattice_lengths_A": [5.071, 12.067, 4.5], "face": "(010)", "cells_in_the_ending": 1, "outer_planes_before_relaxing": "Sr, Sn at 0.7 Å, Sn at 2.6 Å", "on_the_relaxed_bare_face": "each element's outermost atom lies at a depth of 0.0 Å for Sr and 0.6 Å for Sn", "note": "The lattice lengths are the unstrained crystal's, and the bare levels the strained film's.", "bare_work_function_eV": 2.04}, "fit": "3 cells of SrSn(010) on 5 of SiC(110), with [001] along [001], in 66.9 Å² and 144 atoms; the film is strained by +1.1% and −3.3% in the plane and +0.7% along its normal", "values": {"electron_barrier_eV": 0.37, "hole_barrier_eV": 1.86, "work_of_separation_J_per_m2": 1.58, "shortest_distance_across_A": 2.5, "interface_dipole_eV": -2.82}, "standard_errors": {}, "definitions": {"electron_barrier_eV": "The substrate's conduction edge less the Fermi level.", "hole_barrier_eV": "The Fermi level less the substrate's valence edge.", "work_of_separation_J_per_m2": "The energy to part the interface into two relaxed slabs, with the film still strained.", "shortest_distance_across_A": "The shortest distance between an atom of the substrate and one of the film.", "interface_dipole_eV": "How far joining raises the film's levels against the substrate's, from where a common vacuum level puts them."}, "search": ["the learned potential PET-MAD, with D3's dispersion, relaxed 32 placings, and has a work of separation of 1.56 J/m² for this one", "SiC ends, before relaxing and in one cell of its face, in SiC, SiC at 1.5 Å", "SrSn ends, before relaxing and in one cell of its face, in Sr, Sn at 0.7 Å, Sn at 2.6 Å"], "other_endings": [], "bonding": "shortest distance across 2.50 Å (Sr–C, the film's atom first); contacts within 1.17 times their covalent radii and 0.7 Å of both atoms' shortest: Sr–C 6.0 per nm² at 2.50–2.74 Å, Sr–Si 4.5 per nm² at 2.99–3.17 Å", "structure": {"cell_A": [[0.0, 4.35, 0.0], [-15.381, 0.0, 0.0], [0.0, 0.0, 43.2]], "symbols": "Si C Si C Si C Si C Si C Si C Si C Si C Si C Si C Si C Si C Si C Si C Si C Si C Si C Si C Si C Si C Si C Si C Si C Si C Si C Si C Si C Si C Si C Si C Si C Si C Si C Si C Si C Si C Si C Si C Si C Si C Si C Si C Si C Si C Si C Si C Si C Si C Si C Si C Si C Si C Si C Si C Si C Si C Si C Si C Si C Si C Sr Sn Sn Sr Sr Sn Sn Sr Sr Sn Sn Sr Sr Sn Sn Sr Sr Sn Sn Sr Sr Sn Sn Sr", "substrate_atoms": 120, "positions_from_the_learned_potential_A": [[-10.77, 1.95, 7.74], [-12.31, 1.13, 7.51], [-12.31, 0.0, 8.97], [-10.77, 3.29, 9.01], [-10.77, 2.17, 10.58], [-12.31, 1.08, 10.56], [-12.31, 0.0, 12.1], [-10.77, 3.27, 12.1], [-10.77, 2.18, 13.64], [-12.3, 1.09, 13.64], [-12.3, 0.0, 15.17], [-10.77, 3.26, 15.17], [-10.77, 2.18, 16.71], [-12.3, 1.09, 16.71], [-12.3, 0.0, 18.25], [-10.77, 3.26, 18.25], [-10.77, 2.18, 19.78], [-12.31, 1.09, 19.8], [-12.31, 0.0, 21.34], [-10.77, 3.27, 21.31], [-10.78, 2.18, 22.87], [-12.3, 1.1, 22.92], [-12.28, 4.24, 24.39], [-10.74, 3.27, 24.37], [-7.69, 1.95, 7.74], [-9.23, 1.13, 7.51], [-9.23, 0.0, 8.97], [-7.69, 3.29, 9.01], [-7.69, 2.17, 10.58], [-9.23, 1.08, 10.56], [-9.23, 0.0, 12.1], [-7.69, 3.27, 12.1], [-7.69, 2.18, 13.64], [-9.23, 1.09, 13.64], [-9.23, 0.0, 15.17], [-7.69, 3.26, 15.17], [-7.69, 2.18, 16.71], [-9.23, 1.09, 16.71], [-9.23, 0.0, 18.25], [-7.69, 3.26, 18.25], [-7.68, 2.18, 19.78], [-9.23, 1.1, 19.77], [-9.23, 4.35, 21.27], [-7.69, 3.27, 21.31], [-7.68, 2.18, 22.87], [-9.23, 1.14, 22.81], [-9.23, 4.17, 24.04], [-7.72, 3.28, 24.36], [-4.62, 1.95, 7.74], [-6.15, 1.13, 7.51], [-6.15, 0.0, 8.97], [-4.62, 3.29, 9.01], [-4.62, 2.17, 10.58], [-6.15, 1.08, 10.56], [-6.15, 0.0, 12.1], [-4.62, 3.27, 12.1], [-4.61, 2.18, 13.64], [-6.15, 1.09, 13.64], [-6.15, 0.0, 15.17], [-4.61, 3.26, 15.17], [-4.61, 2.18, 16.71], [-6.15, 1.09, 16.71], [-6.15, 0.0, 18.25], [-4.61, 3.26, 18.25], [-4.61, 2.18, 19.79], [-6.15, 1.09, 19.8], [-6.15, 0.0, 21.34], [-4.62, 3.26, 21.33], [-4.62, 2.19, 22.9], [-6.15, 1.1, 22.92], [-6.18, 4.24, 24.39], [-4.61, 3.32, 24.35], [-1.54, 1.95, 7.74], [-3.08, 1.13, 7.51], [-3.08, 0.0, 8.97], [-1.54, 3.29, 9.01], [-1.54, 2.17, 10.58], [-3.08, 1.08, 10.56], [-3.08, 0.0, 12.1], [-1.54, 3.27, 12.1], [-1.54, 2.18, 13.64], [-3.08, 1.09, 13.64], [-3.08, 0.0, 15.17], [-1.54, 3.26, 15.17], [-1.54, 2.18, 16.71], [-3.08, 1.09, 16.71], [-3.08, 0.0, 18.25], [-1.54, 3.26, 18.25], [-1.54, 2.17, 19.78], [-3.08, 1.09, 19.79], [-3.08, 4.34, 21.32], [-1.54, 3.26, 21.31], [-1.54, 2.16, 22.86], [-3.08, 1.1, 22.87], [-3.04, 4.23, 24.28], [-1.54, 3.23, 24.34], [-13.85, 1.95, 7.74], [-0.0, 1.13, 7.51], [-0.0, 0.0, 8.97], [-13.84, 3.29, 9.01], [-13.84, 2.17, 10.58], [-0.0, 1.08, 10.56], [-0.0, 0.0, 12.1], [-13.84, 3.27, 12.1], [-13.84, 2.18, 13.64], [0.0, 1.09, 13.64], [-15.38, 0.0, 15.17], [-13.84, 3.26, 15.17], [-13.84, 2.18, 16.71], [-15.38, 1.09, 16.71], [0.0, 0.0, 18.25], [-13.84, 3.26, 18.25], [-13.84, 2.18, 19.79], [-15.38, 1.09, 19.79], [-15.38, 4.34, 21.32], [-13.84, 3.26, 21.32], [-13.84, 2.19, 22.89], [-0.0, 1.1, 22.87], [-0.03, 4.23, 24.28], [-13.84, 3.32, 24.35], [-6.66, 0.42, 35.69], [-4.1, 2.59, 35.18], [-9.23, 0.42, 33.2], [-6.67, 2.59, 32.48], [-9.23, 0.38, 29.72], [-6.6, 2.56, 29.11], [-6.72, 0.38, 27.21], [-4.15, 2.4, 26.62], [-1.53, 0.42, 35.69], [-14.35, 2.59, 35.18], [-4.1, 0.42, 33.2], [-1.54, 2.59, 32.48], [-4.04, 0.38, 29.8], [-1.54, 2.58, 28.94], [-1.53, 0.37, 26.8], [-14.3, 2.41, 26.63], [-11.79, 0.42, 35.69], [-9.22, 2.59, 35.18], [-14.36, 0.42, 33.2], [-11.79, 2.59, 32.48], [-14.42, 0.38, 29.8], [-11.87, 2.56, 29.11], [-11.72, 0.38, 27.2], [-9.22, 2.48, 26.48]], "relaxed_positions_A": [[-10.77, 1.95, 7.74], [-12.31, 1.13, 7.51], [-12.31, 0.0, 8.97], [-10.77, 3.29, 9.01], [-10.77, 2.17, 10.58], [-12.31, 1.08, 10.56], [-12.31, 0.0, 12.1], [-10.77, 3.27, 12.1], [-10.77, 2.18, 13.64], [-12.3, 1.09, 13.64], [-12.3, 0.0, 15.17], [-10.77, 3.26, 15.17], [-10.77, 2.18, 16.71], [-12.3, 1.09, 16.71], [-12.3, 0.0, 18.25], [-10.77, 3.26, 18.25], [-10.78, 2.18, 19.79], [-12.31, 1.09, 19.8], [-12.31, -0.0, 21.35], [-10.77, 3.26, 21.32], [-10.78, 2.18, 22.88], [-12.3, 1.1, 22.92], [-12.29, 4.23, 24.38], [-10.74, 3.27, 24.39], [-7.69, 1.95, 7.74], [-9.23, 1.13, 7.51], [-9.23, 0.0, 8.97], [-7.69, 3.29, 9.01], [-7.69, 2.17, 10.58], [-9.23, 1.08, 10.56], [-9.23, 0.0, 12.1], [-7.69, 3.27, 12.1], [-7.69, 2.18, 13.64], [-9.23, 1.09, 13.64], [-9.23, 0.0, 15.17], [-7.69, 3.26, 15.17], [-7.69, 2.18, 16.71], [-9.23, 1.09, 16.71], [-9.23, 0.0, 18.25], [-7.69, 3.26, 18.25], [-7.68, 2.18, 19.79], [-9.23, 1.1, 19.78], [-9.23, 4.34, 21.28], [-7.68, 3.26, 21.32], [-7.68, 2.18, 22.89], [-9.23, 1.13, 22.82], [-9.23, 4.16, 24.05], [-7.72, 3.27, 24.39], [-4.62, 1.95, 7.74], [-6.15, 1.13, 7.51], [-6.15, 0.0, 8.97], [-4.62, 3.29, 9.01], [-4.62, 2.17, 10.58], [-6.15, 1.08, 10.56], [-6.15, 0.0, 12.1], [-4.62, 3.27, 12.1], [-4.61, 2.18, 13.64], [-6.15, 1.09, 13.64], [-6.15, 0.0, 15.17], [-4.61, 3.26, 15.17], [-4.61, 2.18, 16.71], [-6.15, 1.09, 16.71], [-6.15, 0.0, 18.25], [-4.61, 3.26, 18.25], [-4.61, 2.18, 19.79], [-6.15, 1.09, 19.8], [-6.15, -0.0, 21.35], [-4.62, 3.25, 21.33], [-4.61, 2.18, 22.9], [-6.15, 1.1, 22.92], [-6.17, 4.23, 24.38], [-4.61, 3.31, 24.36], [-1.54, 1.95, 7.74], [-3.08, 1.13, 7.51], [-3.08, 0.0, 8.97], [-1.54, 3.29, 9.01], [-1.54, 2.17, 10.58], [-3.08, 1.08, 10.56], [-3.08, 0.0, 12.1], [-1.54, 3.27, 12.1], [-1.54, 2.18, 13.64], [-3.08, 1.09, 13.64], [-3.08, 0.0, 15.17], [-1.54, 3.26, 15.17], [-1.54, 2.18, 16.71], [-3.08, 1.09, 16.71], [-3.08, 0.0, 18.25], [-1.54, 3.26, 18.25], [-1.54, 2.18, 19.79], [-3.08, 1.09, 19.79], [-3.08, 4.34, 21.33], [-1.54, 3.26, 21.32], [-1.54, 2.16, 22.87], [-3.07, 1.1, 22.87], [-3.04, 4.22, 24.28], [-1.54, 3.22, 24.37], [-13.85, 1.95, 7.74], [-0.0, 1.13, 7.51], [-0.0, 0.0, 8.97], [-13.84, 3.29, 9.01], [-13.84, 2.17, 10.58], [-0.0, 1.08, 10.56], [-0.0, 0.0, 12.1], [-13.84, 3.27, 12.1], [-13.84, 2.18, 13.64], [0.0, 1.09, 13.64], [-15.38, 0.0, 15.17], [-13.84, 3.26, 15.17], [-13.84, 2.18, 16.71], [-15.38, 1.09, 16.71], [0.0, 0.0, 18.25], [-13.84, 3.26, 18.25], [-13.84, 2.18, 19.79], [-15.38, 1.09, 19.79], [-15.38, 4.34, 21.33], [-13.84, 3.25, 21.33], [-13.85, 2.18, 22.9], [-0.0, 1.1, 22.87], [-0.04, 4.22, 24.28], [-13.85, 3.31, 24.36], [-6.66, 0.42, 35.77], [-4.1, 2.59, 35.26], [-9.23, 0.42, 33.28], [-6.66, 2.59, 32.55], [-9.23, 0.37, 29.75], [-6.54, 2.57, 29.18], [-6.77, 0.38, 27.25], [-4.14, 2.43, 26.65], [-1.53, 0.42, 35.77], [-14.35, 2.59, 35.26], [-4.1, 0.42, 33.28], [-1.54, 2.59, 32.55], [-4.03, 0.39, 29.87], [-1.54, 2.58, 28.97], [-1.54, 0.36, 26.91], [-14.31, 2.43, 26.65], [-11.78, 0.42, 35.77], [-9.22, 2.59, 35.26], [-14.36, 0.42, 33.28], [-11.79, 2.59, 32.55], [-14.43, 0.39, 29.87], [-11.91, 2.57, 29.17], [-11.68, 0.38, 27.25], [-9.23, 2.49, 26.54]], "largest_force_eV_per_A": 0.023}, "notes_on_the_results": {"warnings": ["Alone, the slab of SiC has states deep in its gap, as a face that isn't fully reconstructed does. Its bare levels, the dipole and the work may therefore be far from a real surface's, and so may the line-up where the crystals hardly bond."]}, "run_times": ["structure search with the learned potential PET-MAD and D3 (144 atoms): 386 s on 16 vCPUs (Intel Xeon).", "r²SCAN+rVV10 potentials and edges of a bulk crystal in our DFT code (2 atoms): 6 s on 16 vCPUs (Intel Xeon).", "HSE06 band edges of a bulk crystal in our DFT code (2 atoms): 8 s on 16 vCPUs (Intel Xeon).", "r²SCAN+rVV10 relaxation of a slab in our DFT code, 2 runs (120 to 144 atoms): 108 to 205 s each on 16 vCPUs (AMD EPYC).", "r²SCAN+rVV10 single point of a slab in our DFT code, 2 runs (120 to 144 atoms): 108 to 160 s each on 16 vCPUs (Intel Xeon).", "r²SCAN+rVV10 relaxation of a slab in our DFT code (24 atoms): 45 s on 16 vCPUs (Intel Xeon).", "r²SCAN+rVV10 single point of a slab in our DFT code (24 atoms): 56 s on 16 vCPUs (Intel Xeon)."]}